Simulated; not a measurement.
{"series": "Local modes of N_O in monoclinic ZrO₂, by charge", "what_changes": "the charge", "about": "These values are gathered from the members' own records, and the series may have further members that aren't given here. A pair of members is compared in the methods that have both. The methods disagree on it if two put it in opposite orders, each by more than any stated margin, and it's otherwise too close to tell if one is within that margin. Signs are counted likewise. A percentage is null where the mean size is within the margin. Agreement between methods doesn't show that they're right.", "quantities": [{"quantity": "the harmonic wavenumber of the highest local vibrational mode of the defect's light atoms and their neighbours, in cm⁻¹", "methods_and_checks": ["Plane-wave PAW DFT in VASP, by finite displacements, in cells of 64 to 224 sites. Each method relaxes the defect itself, on one fixed lattice. A mode counts as local only outside the host's phonon bands, so a defect with none may still vibrate faster than one whose mode lies in a gap between them. Another method's value is for the mode that is highest in r²SCAN, though it may not be that method's own highest. It's r²SCAN's value times their ratio, which may be from a smaller cell or fewer k-points. A small v is a vacancy. For modes of heavier atoms, r²SCAN passed a check against 45 measured lines in semiconductors, with none in an oxide. It found no mode for one. Its harmonic values of the rest were 2.0% off on average and 9% at worst, and its changes between defects in one host were 8% off, with the right sign in 269 of the 270 that were over 3%. HSE06 was about 2% off, and PBEsol and RPBE 3 to 4% too low."], "members": [{"member": "-1", "note": "In r²SCAN no such mode was found."}, {"member": "+2", "note": "In r²SCAN it lies 24% above the host's phonon bands. The light atom with the largest share is N (55%), which is nearest to O at 1.39 Å and Zr at 2.16 Å.", "r²SCAN": 997.0, "HSE06": 1067.0, "PBEsol": 1013.0, "RPBE": 980.0}, {"member": "+4", "note": "In r²SCAN it lies 39% above the host's phonon bands. The light atom with the largest share is N (61%), which is nearest to O at 1.35 Å and O at 1.37 Å.", "r²SCAN": 1118.0, "HSE06": 1190.0, "PBEsol": 1100.0, "RPBE": 1086.0}], "agreement": {"margin": 10.0, "all methods": {"on_each_member's_sign": {"agree": 2, "disagree": 0}, "on_each_pair's_order": {"agree": 1, "disagree": 0}}, "HSE06 against r²SCAN": {"on_each_member's_sign": {"agree": 2, "disagree": 0}, "on_each_pair's_order": {"agree": 1, "disagree": 0}, "mean_difference": 71.0, "mean_absolute_difference_as_percent_of_the_mean_size": 6.7, "mean_absolute_difference_in_changes_between_members_as_percent_of_their_mean_size": 1.7}, "PBEsol against r²SCAN": {"on_each_member's_sign": {"agree": 2, "disagree": 0}, "on_each_pair's_order": {"agree": 1, "disagree": 0}, "mean_difference": -1.0, "mean_absolute_difference_as_percent_of_the_mean_size": 1.6, "mean_absolute_difference_in_changes_between_members_as_percent_of_their_mean_size": 28.1}, "RPBE against r²SCAN": {"on_each_member's_sign": {"agree": 2, "disagree": 0}, "on_each_pair's_order": {"agree": 1, "disagree": 0}, "mean_difference": -24.5, "mean_absolute_difference_as_percent_of_the_mean_size": 2.3, "mean_absolute_difference_in_changes_between_members_as_percent_of_their_mean_size": 12.4}}}]}